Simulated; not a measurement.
{"series": "Adsorption of AlMe3 on H-ended (100) faces", "what_changes": "the semiconductor", "about": "These values are gathered from the members' own records, and the series may have further members that aren't given here. A pair of members is compared in the methods that have both. The methods disagree on it if two put it in opposite orders, each by more than any stated margin, and it's otherwise too close to tell if one is within that margin. Signs are counted likewise. A percentage is null where the mean size is within the margin. Agreement between methods doesn't show that they're right.", "quantities": [{"quantity": "adsorption energy, in eV", "methods_and_checks": ["Plane-wave PAW DFT, with one adsorbate in a periodic slab's cell. A learned potential proposed the poses, r²SCAN+rVV10 relaxed the best, and the other functionals took its lowest structure, which they relaxed again on metals and left as it was elsewhere, so another form may be lower in them. Each value is for the lowest structure found in which the adsorbate stays whole, counted from the clean slab and the free adsorbate, and is negative for binding. A member that reacted in every start, or in effect in its lowest structure, is missing. Reactions weren't searched for and no barrier was calculated, so a member with no remark on a lower product may be only metastable too. Members can also differ in their cell, as each one's coverage shows, and unlike surfaces in their slab's thickness and in how fully they're ended."], "members": [{"member": "Si(100)-(2×1), with one H on each dimer atom", "note": "0.8 per nm²; Al partly bonded to the surface's H at 2.00 Å; counted from the monomer, though its vapour can be largely dimers; its class is unchecked against measurements", "r²SCAN+rVV10": -0.51, "rev-vdW-DF2": -0.49, "RPBE-D3": -0.44, "HSE06-D3": -0.64, "ωB97M-V": -0.58}, {"member": "Si₀.₅Ge₀.₅(100)-(2×1), with one H on each dimer atom", "note": "0.8 per nm²; Al partly bonded to the surface's H at 1.98 Å; counted from the monomer, though its vapour can be largely dimers; the search also met a lower product of a reaction, at -0.95 eV in r²SCAN+rVV10; its class is unchecked against measurements", "r²SCAN+rVV10": -0.55, "rev-vdW-DF2": -0.51, "RPBE-D3": -0.48, "HSE06-D3": -0.68, "ωB97M-V": -0.61}, {"member": "Ge(100)-(2×1), with one H on each dimer atom", "note": "0.8 per nm²; Al partly bonded to the surface's H at 1.98 Å; counted from the monomer, though its vapour can be largely dimers; its class is unchecked against measurements", "r²SCAN+rVV10": -0.58, "rev-vdW-DF2": -0.51, "RPBE-D3": -0.5, "HSE06-D3": -0.71, "ωB97M-V": -0.62}, {"member": "GaAs(100)-(2×2), ending in As dimers with one H each", "note": "0.8 per nm²; Al bonded to the surface's As at 2.67 Å; counted from the monomer, though its vapour can be largely dimers; its class is unchecked against measurements", "r²SCAN+rVV10": -0.9, "rev-vdW-DF2": -0.76, "RPBE-D3": -0.83, "HSE06-D3": -1.1, "ωB97M-V": -0.95}, {"member": "InP(100)-(2×2), ending in P dimers with one H each", "note": "0.7 per nm²; Al bonded to the surface's P at 2.51 Å; counted from the monomer, though its vapour can be largely dimers; the search also met a lower product of a reaction, at -2.12 eV in r²SCAN+rVV10; its class is unchecked against measurements", "r²SCAN+rVV10": -1.11, "rev-vdW-DF2": -0.97, "RPBE-D3": -1.01, "HSE06-D3": -1.28, "ωB97M-V": -1.13}], "agreement": {"margin": 0.05, "all methods": {"on_each_member's_sign": {"agree": 5, "disagree": 0}, "on_each_pair's_order": {"agree": 7, "disagree": 0, "too_close_to_tell": 3}}, "rev-vdW-DF2 against r²SCAN+rVV10": {"on_each_member's_sign": {"agree": 5, "disagree": 0}, "on_each_pair's_order": {"agree": 7, "disagree": 0, "too_close_to_tell": 3}, "mean_difference": 0.082, "mean_absolute_difference_as_percent_of_the_mean_size": 11.2, "mean_absolute_difference_in_changes_between_members_as_percent_of_their_mean_size": 21.9}, "RPBE-D3 against r²SCAN+rVV10": {"on_each_member's_sign": {"agree": 5, "disagree": 0}, "on_each_pair's_order": {"agree": 8, "disagree": 0, "too_close_to_tell": 2}, "mean_difference": 0.078, "mean_absolute_difference_as_percent_of_the_mean_size": 10.7, "mean_absolute_difference_in_changes_between_members_as_percent_of_their_mean_size": 4.5}, "HSE06-D3 against r²SCAN+rVV10": {"on_each_member's_sign": {"agree": 5, "disagree": 0}, "on_each_pair's_order": {"agree": 8, "disagree": 0, "too_close_to_tell": 2}, "mean_difference": -0.152, "mean_absolute_difference_as_percent_of_the_mean_size": 20.8, "mean_absolute_difference_in_changes_between_members_as_percent_of_their_mean_size": 11.6}, "ωB97M-V against r²SCAN+rVV10": {"on_each_member's_sign": {"agree": 5, "disagree": 0}, "on_each_pair's_order": {"agree": 7, "disagree": 0, "too_close_to_tell": 3}, "mean_difference": -0.048, "mean_absolute_difference_as_percent_of_the_mean_size": 6.6, "mean_absolute_difference_in_changes_between_members_as_percent_of_their_mean_size": 7.7}}}]}